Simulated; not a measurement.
{"formula": "RaPd(IO3)4", "space_group": "P1", "property": "orbital make-up of the electronic states", "method": {"name": "r²SCAN, with Löwdin's projections of the states", "program": "our DFT code", "known_error": "In our tests on 61 crystals, our DFT code and VASP agreed within 0.05 eV on a centre and 1 point on a share nine times in ten, but another choice of orbitals often changes a share by 10 to 60% of itself, and typically moves a centre by 0.1 eV, or by 0.3 for an early metal's d and 0.7 for a metal's p."}, "notes": ["Our DFT code projects the states on free atoms' orbitals, made orthogonal by Löwdin's method, and our own script averages over energy, so counts and shares are approximate.", "A shell's centre is the mean energy of the middle 80% of its filled states, over all its element's atoms, and its marks are the means around their 10% and 90% points. Its count includes its share of the bonds, so a formally empty shell has one too.", "What a shell has below the lowest energy that is counted, as in the 2s bands of N, O and F, is left out, so its count can be short.", "Energies are from the valence-band top, and states are counted down to −12 eV. A shell may have gaps between its marks, so its centre is a mean and needn't be a level. Weight in a distant band can pull a mark far out, and the centre too.", "The shares of the highest filled and the lowest empty state are means over any states that are degenerate with them. Those within 0.3 eV can differ, since a flatter band nearby can outweigh that state.", "The rest of the states lies in shells that aren't named, such as most elements' outer s, or in no orbital, as between the atoms. Most metals' empty p shells aren't projected on, so their neighbours' counts and shares take in part of that weight.", "The empty d shell of Ra is projected on for the shares, and not for the counts.", "The d shell of Ra is wide enough to take in part of the neighbours' states, so its weight in the filled states can be too high.", "These states are calculated without spin–orbit coupling, which would split I 5p.", "The remaining notes are on the crystal's structure and ground state.", "Nearly all the compounds of Ra from which the hull is built are copies of like elements' compounds, so a missing competing phase is likelier than usual.", "In our tests on compounds of Rh, Ir, Pd, Pt or Au with oxygen or a halogen, the gap in r²SCAN was typically 30 to 50% narrower than HSE06's, which may itself be too wide."], "values": {"filled_shells": {"Pd 4d": {"electrons_per_atom": 8.5, "centre_eV": -1.19, "lower_mark_eV": -4.9, "upper_mark_eV": -0.1}, "I 5p": {"electrons_per_atom": 2.2, "centre_eV": -5.63, "lower_mark_eV": -7.3, "upper_mark_eV": -2.6}, "O 2p": {"electrons_per_atom": 4.9, "centre_eV": -3.02, "lower_mark_eV": -6.2, "upper_mark_eV": -1.3}}, "shares_within_0.3_eV_of_the_valence_band_top_percent": {"Pd 4d": 64, "O 2p": 29, "I 5p": 1, "the rest": 6}, "shares_within_0.3_eV_of_the_conduction_band_bottom_percent": {"Pd 4d": 42, "O 2p": 31, "I 5p": 14, "Ra 6d": 1, "the rest": 11}, "shares_of_the_highest_filled_state_percent": {"Pd 4d": 60, "O 2p": 34, "I 5p": 1, "the rest": 5}, "shares_of_the_lowest_empty_state_percent": {"Pd 4d": 42, "O 2p": 31, "I 5p": 16, "the rest": 12}}, "structure": {"cell": {"a": 5.931, "b": 7.466, "c": 8.086, "alpha": 105.26, "beta": 93.52, "gamma": 113.08}, "sites": [["Ra", "1a", -0.007, 0.0017, -0.0012], ["Pd", "1a", 0.2126, 0.9973, 0.4829], ["I", "1a", 0.2872, 0.6885, 0.6913], ["I", "1a", 0.2974, 0.6466, 0.1794], ["I", "1a", 0.6011, 0.3462, 0.8522], ["I", "1a", 0.6689, 0.3095, 0.3494], ["O", "1a", 0.026, 0.4028, 0.1072], ["O", "1a", 0.0707, 0.7769, 0.597], ["O", "1a", 0.1093, 0.7955, 0.2427], ["O", "1a", 0.1524, 0.684, 0.8872], ["O", "1a", 0.2835, 0.203, 0.7177], ["O", "1a", 0.3333, 0.2174, 0.3661], ["O", "1a", 0.417, 0.6511, 0.3916], ["O", "1a", 0.4813, 0.3268, 0.0521], ["O", "1a", 0.5548, 0.9337, 0.7781], ["O", "1a", 0.6171, 0.5968, 0.869], ["O", "1a", 0.6694, 0.0686, 0.2301], ["O", "1a", 0.7986, 0.3351, 0.5677]], "relaxed_in": "r²SCAN", "starting_structure": "a guess, made by putting other elements into another crystal's structure, with its cell estimated from like compounds, by learned potentials and a fit to DFT's volumes"}, "ground_state": {"method": "r²SCAN", "program": "our DFT code", "energy_above_hull_meV_per_atom": 0, "magnetic_order": "none"}, "run_times": {"this_property": ["Our DFT code, r²SCAN single point with density of states, 2 runs (18 atoms, 80 k-points, 792-point k-mesh for the density of states): 1.9 to 3.7 min each on 16 vCPUs.", "Of these, the runs added for the analysis of the shells (methods run: r²SCAN) used 59 vCPU-minutes.", "Of these, the runs added for the analysis of the band edges (methods run: r²SCAN) used 30 vCPU-minutes.", "A calculation may also rest on runs that weren't added for it."]}}